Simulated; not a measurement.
{"formula": "Mn3P4", "space_group": "C2/m", "property": "Bader charges", "method": {"name": "r²SCAN, with Bader's analysis of the density", "program": "our DFT code", "known_error": "In our tests on over 100 crystals, our DFT code's and VASP's mean charges of an element differed by 0.01 e in the median, and by about 0.3 e at most, in perchlorates, where our DFT code's match a calculation with all the electrons."}, "notes": ["Sites are numbered by element in the order of the structure's list, and are given only where an element's atoms differ by 0.05 e or more.", "A Bader charge is not an oxidation state: in a salt it's usually smaller, and in an alloy it also counts how the atoms share the space.", "Our own script averages the atoms' charges, and gives any maximum of the density on a bond between two like atoms of a non-metal or metalloid to those atoms.", "Electrons between the atoms, as in an electride, count as an atom's unless the density has a maximum there.", "The remaining notes are on the crystal's structure and ground state.", "r²SCAN can give a metal moments that are too large, or that the real one lacks, and can choose the wrong order."], "structure": {"cell": {"a": 11.209, "b": 3.265, "c": 5.852, "beta": 117.17}, "sites": [["Mn", "2a", 0, 0, 0], ["Mn", "4i", 0.2603, 0, 0.3063], ["P", "4i", 0.0895, 0, 0.4485], ["P", "4i", 0.3558, 0, 0.0202]], "relaxed_in": "r²SCAN", "starting_structure": "a guess, made by putting other elements into another crystal's structure, and relaxing or resizing it with learned potentials"}, "values": {"mean_charges_e": {"Mn": 0.76, "P": -0.57}, "charges_of_unlike_sites_e": {"Mn1": 0.72, "Mn2": 0.77, "P1": -0.54, "P2": -0.59}, "mean_basin_volumes_Å3": {"Mn": 9.7, "P": 16.5}}, "ground_state": {"method": "r²SCAN", "program": "our DFT code", "energy_above_hull_meV_per_atom": 68, "magnetic_order": "antiferromagnetic"}, "run_times": {"this_property": ["Our DFT code, r²SCAN single point with Bader charges (14 atoms, 504 k-points, spin-polarised): 60 s on 16 vCPUs (AMD EPYC)."]}}